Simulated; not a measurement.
{"formula": "Ca2Pt5Ge3", "space_group": "Ibam", "property": "Bader charges", "method": {"name": "r²SCAN, with Bader's analysis of the density", "program": "our DFT code", "known_error": "In our tests on over 100 crystals, our DFT code's and VASP's mean charges of an element differed by 0.01 e in the median, and by about 0.3 e at most, in perchlorates, where our DFT code's match a calculation with all the electrons."}, "notes": ["Sites are numbered by element in the order of the structure's list, and are given only where an element's atoms differ by 0.05 e or more.", "A Bader charge is not an oxidation state: in a salt it's usually smaller, and in an alloy it also counts how the atoms share the space.", "Our own script averages the atoms' charges, and gives any maximum of the density on a bond between two like atoms of a non-metal or metalloid to those atoms.", "Electrons between the atoms, as in an electride, count as an atom's unless the density has a maximum there.", "The values leave out spin–orbit coupling."], "structure": {"cell": {"a": 9.781, "b": 13.351, "c": 5.751}, "sites": [["Ca", "8j", 0.231, 0.3619, 0], ["Pt", "4a", 0, 0, 0.25], ["Pt", "8g", 0, 0.2148, 0.25], ["Pt", "8j", 0.1063, 0.6281, 0], ["Ge", "4b", 0.5, 0, 0.25], ["Ge", "8j", 0.1492, 0.1094, 0]], "relaxed_in": "r²SCAN", "starting_structure": "a guess, made by putting other elements into another crystal's structure, and relaxing or resizing it with learned potentials"}, "values": {"mean_charges_e": {"Ca": 1.47, "Pt": -0.85, "Ge": 0.44}, "charges_of_unlike_sites_e": {"Pt1": -0.74, "Pt2": -0.76, "Pt3": -1.0}, "mean_basin_volumes_Å3": {"Ca": 13.4, "Pt": 22.7, "Ge": 15.8}}, "ground_state": {"method": "r²SCAN", "program": "our DFT code", "energy_above_hull_meV_per_atom": 19, "magnetic_order": "none"}, "run_times": {"this_property": ["Our DFT code, r²SCAN single point with Bader charges (20 atoms, 288 k-points): 53 s on 16 vCPUs (Intel Xeon)."]}}